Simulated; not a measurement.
{"formula": "BaLaSi4N7", "space_group": "P6_3mc", "property": "phonon spectrum", "method": {"name": "harmonic phonons by finite displacements in r²SCAN", "program": "The DFT code for the forces and phonopy 4.13 for the interpolation, with our own scripts for the force constants and sums", "known_error": "In our tests of r²SCAN on insulators without moments, the highest optical frequency at Γ, without any longitudinal shift, was typically 1.3% from the measured one (91 crystals) and the entropy at 298 K 1.2% (62), with nine in ten within about 6 and 4%, but one soft polar mode was 30% too low."}, "notes": ["The force constants are from frozen waves at 4 distinct wavevectors, on a superlattice that is at least 12 Å across.", "The LO–TO splitting is from Born charges and ε∞ found by perturbation theory with r²SCAN.", "The optical frequencies at Γ are without the shift of the longitudinal modes.", "The sums over the modes are given whether or not the crystal survives to each temperature, and leave out anharmonicity and thermal expansion.", "An instability between the calculated wavevectors could be missed, as could a weak one to a uniform strain.", "The Debye temperature is that of a Debye spectrum with the same mean frequency, and can lie far from the usual one, which rests on the sound waves.", "The dispersion's lines are in the reciprocal axes of the conventional cell, and run from Γ up to the wave that doubles the primitive cell. A point with * is interpolated, which is least sure for the lowest branches, and can make a real mode imaginary. At ζ = 0 the longitudinal modes have their shift for that direction.", "The remaining notes are on the crystal's structure and ground state.", "The gap in r²SCAN is typically 20 to 30% too narrow, by our tests."], "values": {"has_imaginary_modes": false, "highest_frequency_cm-1": 1069, "optical_frequencies_at_gamma_cm-1": [86, 86, 87, 102, 104, 112, 112, 121, 121, 123, 156, 156, 163, 166, 166, 190, 228, 228, 241, 241, 271, 275, 275, 290, 290, 346, 346, 348, 348, 389, 389, 403, 403, 410, 427, 428, 428, 457, 457, 483, 483, 504, 518, 518, 534, 537, 537, 540, 571, 641, 672, 716, 716, 720, 720, 757, 765, 765, 765, 774, 778, 778, 851, 853, 853, 892, 892, 899, 899, 968, 968, 969, 969, 1004, 1061], "highest_longitudinal_frequency_at_gamma_cm-1": 1069, "frequencies_at_zone_boundary_cm-1": {"A": [64, 64, 64, 64, 96, 96, 99, 99, 115, 115, 115, 115, 141, 141, 161, 161, 161, 161, 229, 229, 234, 234, 234, 234, 278, 278, 278, 278, 348, 348, 374, 374, 374, 374, 410, 410, 410, 410, 449, 449, 476, 476, 476, 476, 511, 511, 526, 526, 526, 526, 569, 569, 669, 669, 718, 718, 718, 718, 766, 766, 771, 771, 771, 771, 839, 839, 853, 853, 896, 896, 896, 896, 969, 969, 969, 969, 1065, 1065], "M": [78, 78, 86, 89, 96, 101, 102, 113, 121, 128, 131, 135, 136, 147, 171, 182, 182, 206, 209, 218, 221, 231, 264, 277, 286, 291, 302, 308, 340, 357, 359, 361, 376, 382, 413, 422, 435, 443, 451, 465, 473, 474, 474, 488, 492, 500, 505, 529, 530, 554, 559, 561, 618, 661, 700, 710, 713, 723, 739, 741, 760, 763, 766, 769, 841, 861, 862, 869, 891, 896, 936, 958, 969, 969, 993, 1008, 1011, 1029], "L": [78, 78, 88, 88, 103, 103, 106, 106, 122, 122, 138, 138, 143, 143, 170, 170, 196, 196, 207, 207, 223, 223, 282, 282, 288, 288, 314, 314, 331, 331, 357, 357, 381, 381, 421, 421, 444, 444, 457, 457, 474, 474, 476, 476, 511, 511, 517, 517, 529, 529, 565, 565, 636, 636, 705, 705, 716, 716, 745, 745, 761, 761, 764, 764, 856, 856, 861, 861, 894, 894, 945, 945, 969, 969, 1000, 1000, 1024, 1024]}, "dispersion_cm-1": {"(ζ, 0, 0)": {"ζ = 0": [0, 0, 0, 86, 86, 87, 102, 104, 112, 115, 121, 121, 123, 156, 163, 166, 166, 180, 190, 228, 228, 241, 241, 271, 275, 290, 290, 301, 346, 346, 348, 348, 389, 403, 403, 410, 416, 427, 428, 432, 457, 476, 483, 483, 504, 518, 518, 534, 537, 540, 547, 571, 641, 672, 716, 716, 720, 720, 757, 765, 765, 774, 778, 778, 812, 851, 853, 853, 892, 892, 899, 950, 968, 968, 969, 1004, 1020, 1061], "ζ = 1/4*": [56, 62, 77, 84, 94, 95, 102, 115, 118, 119, 126, 128, 128, 142, 164, 173, 176, 194, 198, 228, 233, 243, 249, 254, 270, 291, 299, 306, 330, 356, 357, 380, 382, 384, 409, 422, 427, 428, 446, 446, 455, 475, 477, 483, 490, 513, 522, 535, 537, 545, 553, 560, 629, 666, 708, 716, 718, 721, 744, 754, 758, 762, 773, 775, 832, 857, 857, 857, 892, 898, 917, 954, 968, 969, 981, 1005, 1016, 1046], "ζ = 1/2": [78, 78, 86, 89, 96, 101, 102, 113, 121, 128, 131, 135, 136, 147, 171, 182, 182, 206, 209, 218, 221, 231, 264, 277, 286, 291, 302, 308, 340, 357, 359, 361, 376, 382, 413, 422, 435, 443, 451, 465, 473, 474, 474, 488, 492, 500, 505, 529, 530, 554, 559, 561, 618, 661, 700, 710, 713, 723, 739, 741, 760, 763, 766, 769, 841, 861, 862, 869, 891, 896, 936, 958, 969, 969, 993, 1008, 1011, 1029]}, "(ζ, ζ, 0)": {"ζ = 0": [0, 0, 0, 86, 86, 87, 102, 104, 112, 115, 121, 121, 123, 156, 163, 166, 166, 180, 190, 228, 228, 241, 241, 271, 275, 290, 290, 301, 346, 346, 348, 348, 389, 403, 403, 410, 416, 427, 428, 432, 457, 476, 483, 483, 504, 518, 518, 534, 537, 540, 547, 571, 641, 672, 716, 716, 720, 720, 757, 765, 765, 774, 778, 778, 812, 851, 853, 853, 892, 892, 899, 950, 968, 968, 969, 1004, 1020, 1061], "ζ = 1/3*": [80, 80, 90, 90, 100, 100, 101, 117, 117, 131, 131, 138, 151, 153, 189, 189, 190, 190, 193, 216, 235, 235, 261, 261, 288, 310, 310, 321, 321, 346, 363, 373, 373, 382, 424, 424, 439, 439, 444, 444, 458, 475, 479, 479, 509, 515, 515, 526, 543, 543, 556, 556, 612, 650, 713, 713, 726, 730, 730, 737, 743, 752, 769, 769, 854, 854, 863, 863, 902, 902, 936, 950, 973, 973, 1000, 1000, 1010, 1024], "ζ = 1/2": [78, 78, 86, 89, 96, 101, 102, 113, 121, 128, 131, 135, 136, 147, 171, 182, 182, 206, 209, 218, 221, 231, 264, 277, 286, 291, 302, 308, 340, 357, 359, 361, 376, 382, 413, 422, 435, 443, 451, 465, 473, 474, 474, 488, 492, 500, 505, 529, 530, 554, 559, 561, 618, 661, 700, 710, 713, 723, 739, 741, 760, 763, 766, 769, 841, 861, 862, 869, 891, 896, 936, 958, 969, 969, 993, 1008, 1011, 1029]}, "(0, 0, ζ)": {"ζ = 0": [0, 0, 0, 86, 86, 87, 102, 104, 112, 112, 121, 121, 129, 156, 156, 163, 166, 166, 217, 228, 228, 241, 241, 271, 275, 275, 290, 290, 346, 346, 348, 348, 389, 389, 403, 403, 410, 428, 428, 457, 457, 462, 483, 483, 504, 518, 518, 534, 537, 537, 566, 571, 658, 672, 716, 716, 720, 720, 765, 765, 765, 774, 778, 778, 823, 851, 853, 853, 892, 892, 899, 899, 968, 968, 969, 969, 1061, 1069], "ζ = 1/4*": [35, 35, 62, 81, 81, 90, 102, 103, 113, 113, 119, 119, 129, 157, 157, 159, 164, 164, 219, 230, 230, 239, 239, 254, 275, 275, 284, 284, 348, 348, 356, 356, 386, 386, 405, 405, 420, 420, 425, 460, 465, 465, 481, 481, 505, 520, 520, 526, 534, 534, 567, 570, 662, 672, 717, 717, 719, 719, 765, 767, 767, 771, 776, 776, 829, 848, 853, 853, 893, 893, 898, 898, 968, 968, 969, 969, 1062, 1068], "ζ = 1/2": [64, 64, 64, 64, 96, 96, 99, 99, 115, 115, 115, 115, 141, 141, 161, 161, 161, 161, 229, 229, 234, 234, 234, 234, 278, 278, 278, 278, 348, 348, 374, 374, 374, 374, 410, 410, 410, 410, 449, 449, 476, 476, 476, 476, 511, 511, 526, 526, 526, 526, 569, 569, 669, 669, 718, 718, 718, 718, 766, 766, 771, 771, 771, 771, 839, 839, 853, 853, 896, 896, 896, 896, 969, 969, 969, 969, 1065, 1065]}}, "density_of_states": {"bin_width_cm-1": 100, "percent_of_modes": [6, 17, 11, 10, 14, 10, 3, 13, 7, 7, 3]}, "mean_frequency_cm-1": 481, "mean_frequency_by_element_cm-1": {"Ba": 102, "La": 143, "Si": 494, "N": 576}, "debye_temperature_of_the_mean_frequency_K": 922, "widest_gap_cm-1": 41, "branch_groups": [{"branches": 52, "range_cm-1": [0, 571], "kinetic_energy_percent": {"N": 45, "Si": 32, "Ba": 12, "La": 12}}, {"branches": 2, "range_cm-1": [612, 672], "kinetic_energy_percent": {"N": 73, "Si": 27}}, {"branches": 10, "range_cm-1": [700, 778], "kinetic_energy_percent": {"N": 67, "Si": 33}}, {"branches": 4, "range_cm-1": [812, 869], "kinetic_energy_percent": {"N": 70, "Si": 30}}, {"branches": 4, "range_cm-1": [891, 958], "kinetic_energy_percent": {"N": 77, "Si": 23}}, {"branches": 6, "range_cm-1": [968, 1069], "kinetic_energy_percent": {"N": 79, "Si": 21}}], "zero_point_energy_meV_per_atom": 89.4, "vibrational_free_energy_meV_per_atom": {"50 K": 89, "100 K": 88, "200 K": 81, "298 K": 67, "600 K": -4, "1000 K": -151}, "vibrational_entropy_J_per_K_mol_atoms": {"50 K": 1.1, "100 K": 4.0, "200 K": 10.1, "298 K": 15.8, "600 K": 29.2, "1000 K": 40.9}, "isochoric_heat_capacity_J_per_K_mol_atoms": {"50 K": 2.5, "100 K": 6.2, "200 K": 12.0, "298 K": 16.1, "600 K": 21.7, "1000 K": 23.7}, "isochoric_specific_heat_at_298_K_J_per_g_K": 0.431, "mean_on_site_force_constant_N_per_m": {"Ba": 96, "La": 222, "Si": 506, "N": 336}, "rms_displacement_along_one_axis_at_298_K_Å": {"Ba": 0.079, "La": 0.066, "Si": 0.061, "N": 0.08}, "rms_displacement_along_one_axis_at_0_K_Å": {"Ba": 0.036, "La": 0.032, "Si": 0.041, "N": 0.055}, "rms_displacement_by_axis_at_298_K_Å": {"Ba": {"c": 0.076, "perpendicular to c": 0.08}, "La": {"c": 0.062, "perpendicular to c": 0.067}, "Si": {"c": 0.059, "perpendicular to c": 0.062}, "N": {"c": 0.074, "perpendicular to c": 0.083}}}, "structure": {"cell": {"a": 6.185, "c": 10.087}, "sites": [["Ba", "2b", "1/3", "2/3", 0], ["La", "2b", "1/3", "2/3", 0.3717], ["Si", "2a", 0, 0, 0.4534], ["Si", "6c", 0.1749, 0.8251, 0.681], ["N", "2a", 0, 0, 0.2638], ["N", "6c", 0.148, 0.852, 0.5144], ["N", "6c", 0.4835, 0.5165, 0.7283]], "relaxed_in": "r²SCAN", "starting_structure": "a guess, made by putting other elements into another crystal's structure, and relaxing or resizing it with learned potentials"}, "ground_state": {"method": "r²SCAN", "program": "dft", "energy_above_hull_meV_per_atom": 88, "magnetic_order": "none"}, "notes_on_the_results": {"notes": ["The zone's boundary is listed only where a wave doubles the cell. The softest mode there has 45% of its kinetic energy on Ba, 31% on La, 13% on Si and 11% on N, and moves the atoms mostly perpendicular to c. Ba moves furthest."]}, "run_times": {"this_property": ["r²SCAN single point (26 atoms, 144 k-points): 38 s on 4 vCPUs (Intel Xeon).", "r²SCAN single point, 78 runs: from 16 s (26 atoms, 144 k-points) to 1.9 min (52 atoms, 72 k-points) on 16 vCPUs, summing to 52 min.", "r²SCAN DFPT permittivity and Born charges with their ground state (26 atoms, 48 k-points, further k-points of its own for the field's response): 14 s on 16 vCPUs (AMD EPYC).", "phonopy, phonon spectrum and thermal properties from given force constants (26 atoms): 5 s on 4 vCPUs (AMD EPYC).", "phonopy, phonon density of states from given force constants (26 atoms): 3 s on 4 vCPUs (AMD EPYC).", "phonopy, phonon dispersion from given force constants (26 atoms): 2 s on 4 vCPUs (AMD EPYC).", "Together these used 14 vCPU-hours."]}}